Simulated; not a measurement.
{"material": "amorphous Si₇₂Sc₂₈ oxynitride with 28% N", "family": "silicate, aluminate and oxynitride glasses", "design": {"Al": 0, "Mg": 0, "Sr": 0, "La": 0, "Y": 0, "Sc": 28, "Ta": 0, "Ti": 0, "nitrogen": 28}, "nominal_atomic_percent": {"Si": 27.36, "Sc": 10.64, "O": 44.64, "N": 17.36}, "method": "One small cell of this glass, which a learned potential quenched from the melt. r²SCAN in the DFT code relaxed the atoms without spin, in a cell whose volume the potential had set, and HSE06 was run on the result. A gap lies between a cell's highest filled and lowest empty levels at Γ, so tail and defect states count. The formation energy is from the elements' crystals and O₂ and N₂ molecules, with no correction. The quench is many orders of magnitude faster than any real melt's, and the glass has no hydrogen or pores, so a deposited film may be denser or lighter. This composition may crystallise, unmix or lose nitrogen when it is really melted.", "check_against_measurements": "None of these values has been checked against measurements.", "atoms_in_the_cell": {"N": 13, "O": 36, "Sc": 9, "Si": 21}, "shows_crystalline_order": false, "formation_energy_ev_per_atom": -2.586, "r2scan_gap_ev": 3.136, "hse06_gap_ev": 4.332, "relaxation": {"converged": true, "steps": 8, "energy_change_ev": -0.143, "largest_force_left_ev_per_angstrom": 0.044}, "structure_from_the_learned_potential": {"cubic_cell_side_angstrom": 10.023, "positions_angstrom": {"N": [[0.696, 2.72, 5.189], [5.917, 2.65, 0.624], [3.226, 1.258, 4.827], [2.387, 4.851, 8.244], [9.799, 3.766, 7.735], [5.912, 1.851, 5.357], [6.665, 0.255, 7.66], [5.062, 4.752, 8.848], [4.622, 0.004, 0.35], [1.772, 7.448, 7.575], [8.262, 6.447, 1.782], [7.652, 4.628, 9.68], [5.059, 3.251, 3.28]], "O": [[3.805, 6.266, 6.23], [9.647, 6.252, 9.334], [0.954, 6.495, 1.715], [8.434, 1.748, 6.277], [6.147, 5.659, 5.514], [3.207, 6.371, 0.332], [5.9, 5.151, 1.713], [2.357, 1.067, 1.352], [9.867, 1.499, 1.066], [2.114, 2.263, 7.375], [3.299, 3.581, 5.245], [8.455, 6.499, 4.563], [1.326, 9.412, 4.8], [2.764, 8.493, 1.734], [8.128, 5.636, 7.169], [1.337, 3.339, 2.426], [6.331, 7.674, 3.448], [1.342, 5.484, 5.664], [6.863, 7.777, 7.421], [8.575, 1.226, 3.464], [4.045, 8.646, 4.57], [3.121, 9.648, 6.806], [9.206, 9.131, 7.073], [4.395, 7.922, 8.325], [7.178, 0.128, 0.492], [3.097, 6.116, 3.085], [6.699, 2.94, 7.829], [9.675, 8.48, 0.472], [2.223, 9.305, 9.294], [8.287, 3.971, 5.192], [1.418, 3.026, 9.815], [6.441, 7.093, 9.912], [6.021, 0.811, 2.661], [7.475, 9.307, 5.278], [3.614, 3.974, 0.891], [8.888, 8.663, 3.192]], "Sc": [[5.998, 8.922, 9.181], [0.263, 8.332, 8.523], [9.449, 0.026, 4.841], [7.124, 2.494, 3.74], [1.733, 4.473, 3.973], [5.484, 6.313, 7.525], [8.801, 0.063, 1.666], [4.637, 6.6, 4.364], [5.838, 9.591, 4.195]], "Si": [[6.289, 3.633, 9.234], [2.286, 5.991, 6.88], [9.406, 3.088, 6.149], [2.557, 6.879, 1.724], [1.406, 3.457, 8.284], [3.544, 4.96, 9.566], [1.233, 2.271, 1.223], [4.461, 2.467, 4.634], [6.807, 1.678, 6.827], [2.969, 8.552, 7.973], [7.944, 7.335, 3.247], [7.75, 5.491, 5.591], [5.84, 0.956, 1.012], [7.574, 9.102, 6.894], [5.027, 3.738, 1.69], [3.011, 9.765, 0.704], [2.864, 9.647, 5.187], [7.008, 5.865, 0.736], [8.834, 5.002, 8.508], [9.637, 6.899, 0.893], [2.213, 2.343, 5.748]]}}, "structure_relaxed_by_dft": {"cubic_cell_side_angstrom": 10.023, "positions_angstrom": {"N": [[0.684, 2.749, 5.146], [5.926, 2.664, 0.612], [3.223, 1.258, 4.826], [2.381, 4.834, 8.259], [9.81, 3.738, 7.734], [5.907, 1.868, 5.347], [6.641, 0.261, 7.648], [5.046, 4.775, 8.878], [4.606, 0.037, 0.383], [1.757, 7.436, 7.588], [8.271, 6.431, 1.765], [7.645, 4.655, 9.625], [5.105, 3.247, 3.273]], "O": [[3.8, 6.279, 6.272], [9.7, 6.217, 9.361], [0.968, 6.485, 1.755], [8.429, 1.742, 6.257], [6.189, 5.713, 5.601], [3.19, 6.363, 0.341], [5.916, 5.146, 1.684], [2.276, 1.025, 1.392], [9.791, 1.568, 1.055], [2.121, 2.265, 7.332], [3.284, 3.594, 5.201], [8.476, 6.479, 4.533], [1.327, 9.398, 4.818], [2.758, 8.491, 1.733], [8.31, 5.741, 7.154], [1.33, 3.355, 2.397], [6.329, 7.63, 3.43], [1.355, 5.48, 5.67], [6.88, 7.773, 7.473], [8.575, 1.167, 3.474], [4.073, 8.662, 4.555], [3.134, 9.612, 6.795], [9.182, 9.116, 7.035], [4.376, 7.933, 8.37], [7.169, 0.15, 0.475], [3.125, 6.14, 3.106], [6.677, 2.958, 7.808], [9.691, 8.46, 0.462], [2.222, 9.333, 9.285], [8.283, 3.999, 5.238], [1.451, 2.943, 9.79], [6.437, 7.137, 9.949], [6.047, 0.832, 2.65], [7.439, 9.271, 5.268], [3.61, 3.97, 0.921], [8.878, 8.635, 3.162]], "Sc": [[5.985, 8.944, 9.212], [0.223, 8.294, 8.495], [9.424, 9.948, 4.812], [7.144, 2.475, 3.778], [1.667, 4.485, 3.957], [5.464, 6.355, 7.586], [8.798, 0.08, 1.642], [4.627, 6.614, 4.423], [5.859, 9.567, 4.118]], "Si": [[6.273, 3.65, 9.217], [2.269, 5.973, 6.901], [9.408, 3.081, 6.144], [2.572, 6.882, 1.737], [1.425, 3.423, 8.278], [3.526, 4.942, 9.597], [1.205, 2.26, 1.221], [4.454, 2.478, 4.611], [6.805, 1.682, 6.82], [2.948, 8.552, 7.989], [7.947, 7.308, 3.23], [7.792, 5.531, 5.636], [5.844, 0.979, 1.007], [7.54, 9.1, 6.888], [5.04, 3.739, 1.683], [2.996, 9.773, 0.709], [2.866, 9.645, 5.186], [7.006, 5.876, 0.708], [8.877, 4.998, 8.504], [9.668, 6.889, 0.91], [2.202, 2.352, 5.708]]}}, "run_times": ["a learned potential's quench at 7 K/ps in LAMMPS, 4 melts to a run, 4 runs (400 atoms): 3,137 to 3,172 s each on 4 vCPUs (Intel Xeon).", "a learned potential's quench of 6 small cells in LAMMPS (79 atoms): 176 s on 4 vCPUs (Intel Xeon).", "r²SCAN relaxation, 6 runs (79 atoms): 30 to 69 s each on 16 vCPUs (Intel Xeon).", "r²SCAN single point, 6 runs (79 atoms): 5 to 13 s each on 16 vCPUs (AMD EPYC, Intel Xeon).", "HSE06 single point, 6 runs (79 atoms): 11 to 38 s each on 16 vCPUs (AMD EPYC, Intel Xeon)."]}